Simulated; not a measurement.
{"series": "Ideal strengths of zinc-blende GaSb", "what_changes": "the load", "about": "These values are gathered from the members' own records, and the series may have further members that aren't given here. A pair of members is compared in the methods that have both. The methods disagree on it if two put it in opposite orders, each by more than any stated margin, and it's otherwise too close to tell if one is within that margin. Signs are counted likewise. A percentage is null where the mean size is within the margin. Agreement between methods doesn't show that they're right.", "quantities": [{"quantity": "the peak stress, in GPa", "methods_and_checks": [{"for": ["tension along [1 0 0]", "tension along [1 1 0]", "tension along [1 1 1]", "tension along [2 1 0]", "tension along [2 1 1]", "tension along [2 2 1]"], "about": "The ideal strength is the first peak of the true stress against the engineering strain, along a path that keeps the cell's periodicity and the symmetry that the load leaves. It is an upper bound for a crystal with no defects, and real ones usually fail far below it. Each functional followed its own path in VASP 6.6.1 (a patched build), but any value of HSE06's is an estimate from a single point. On the cases calculated so far, the main method missed its check against published measurements, most of them taken from abstracts or at second hand: the limit in tension should be at least the strength of the best whiskers, nanowires and sheets, and was 2.4 times that at the median of 31 axes. But it was over 10% below in 5, mostly fcc metals along [1 1 0], whose measurements are themselves doubtful. Over all, the order was right in 84% of the pairs whose measurements differ by over 30%."}, {"for": ["compression along [1 0 0]", "compression along [1 1 0]", "compression along [1 1 1]", "uniaxial strain normal to (1 0 0)", "uniaxial strain normal to (1 1 0)", "uniaxial strain normal to (1 1 1)", "biaxial tension in (1 0 0)", "biaxial tension in (1 1 0)", "biaxial tension in (1 1 1)", "hydrostatic tension"], "about": "The ideal strength is the first peak of the true stress against the engineering strain, along a path that keeps the cell's periodicity and the symmetry that the load leaves. It is an upper bound for a crystal with no defects, and real ones usually fail far below it. Each functional followed its own path in VASP 6.6.1 (a patched build), but any value of HSE06's is an estimate from a single point. Values of this sort haven't been checked against measurements."}, {"for": ["shear on (0 0 1) along [1 0 0]", "shear on (0 0 1) along [1 1 0]", "shear on (1 1 0) along [0 0 1]", "shear on (1 1 0) along [1 -1 0]", "shear on (1 1 1) along [-1 -1 2]", "shear on (1 1 1) along [1 -1 0]", "shear on (1 1 1) along [1 1 -2]"], "about": "The ideal strength is the first peak of the true stress against the engineering strain, along a path that keeps the cell's periodicity and the symmetry that the load leaves. It is an upper bound for a crystal with no defects, and real ones usually fail far below it. Each functional followed its own path in VASP 6.6.1 (a patched build), but any value of HSE06's is an estimate from a single point. On the cases calculated so far, the main method missed its check against published measurements, most of them taken from abstracts or at second hand: a crystal's lowest limit in shear differed from the stress at an indenter's first pop-in by 38% (1.9 GPa) at the median of 22 crystals, and was the higher in 12, and the order was right in 83% of the pairs whose measurements differ by over 30%."}], "members": [{"member": "tension along [1 0 0]", "note": "HSE06's estimate is rough, since on its coarser k-mesh the same estimate of r²SCAN's own stress is 12% off.", "r2SCAN": 13.6, "PBEsol": 11.7, "RPBE": 10.1, "HSE06": 14.6}, {"member": "tension along [1 1 0]", "note": "HSE06's estimate is rough, since on its coarser k-mesh the same estimate of r²SCAN's own stress is 20% off.", "r2SCAN": 9.41, "PBEsol": 7.88, "RPBE": 7.66, "HSE06": 9.85}, {"member": "tension along [1 1 1]", "r2SCAN": 9.92, "PBEsol": 9.87, "RPBE": 7.19, "HSE06": 9.99}, {"member": "tension along [2 1 0]", "note": "HSE06's estimate is rough, since on its coarser k-mesh the same estimate of r²SCAN's own stress is 20% off.", "r2SCAN": 10.0, "PBEsol": 8.42, "RPBE": 8.09, "HSE06": 10.8}, {"member": "tension along [2 1 1]", "r2SCAN": 9.99, "PBEsol": 9.57, "RPBE": 7.33, "HSE06": 10.2}, {"member": "tension along [2 2 1]", "note": "HSE06's estimate is rough, since on its coarser k-mesh the same estimate of r²SCAN's own stress is 7% off.", "r2SCAN": 9.79, "PBEsol": 8.93, "RPBE": 7.28, "HSE06": 9.91}, {"member": "compression along [1 0 0]", "r2SCAN": 6.19, "PBEsol": 4.79, "RPBE": 5.16, "HSE06": 6.39}, {"member": "compression along [1 1 0]", "note": "HSE06's estimate is rough, since on its coarser k-mesh the same estimate of r²SCAN's own stress is 31% off.", "r2SCAN": 16.0, "PBEsol": 12.3, "RPBE": 11.8, "HSE06": 16.4}, {"member": "compression along [1 1 1]", "note": "In r²SCAN the path becomes unstable at about 14.9% strain and 14.1 GPa, which is 91% of its highest stress, by a soft phonon at q = (0.5, 0.5, 0.5). Beyond that the crystal would leave this path. It may fail there, or turn into a less symmetric form that carries more, which wasn't followed.", "r2SCAN": 15.5, "PBEsol": 11.9, "RPBE": 11.7, "HSE06": 16.5}, {"member": "shear on (0 0 1) along [1 0 0]", "note": "HSE06's estimate is rough, since on its coarser k-mesh the same estimate of r²SCAN's own stress is 25% off.", "r2SCAN": 7.8, "PBEsol": 6.11, "RPBE": 6.21, "HSE06": 8.21}, {"member": "shear on (0 0 1) along [1 1 0]", "r2SCAN": 8.02, "PBEsol": 6.56, "RPBE": 6.24, "HSE06": 8.79}, {"member": "shear on (1 1 0) along [0 0 1]", "note": "HSE06's estimate is rough, since on its coarser k-mesh the same estimate of r²SCAN's own stress is 11% off.", "r2SCAN": 9.38, "PBEsol": 7.77, "RPBE": 6.94, "HSE06": 10.4}, {"member": "shear on (1 1 0) along [1 -1 0]", "note": "HSE06's estimate is rough, since on its coarser k-mesh the same estimate of r²SCAN's own stress is 7% off.", "r2SCAN": 4.56, "PBEsol": 3.53, "RPBE": 3.79, "HSE06": 4.99}, {"member": "shear on (1 1 1) along [-1 -1 2]", "r2SCAN": 6.82, "PBEsol": 5.59, "RPBE": 5.18, "HSE06": 7.65}, {"member": "shear on (1 1 1) along [1 -1 0]", "note": "HSE06's estimate is rough, since on its coarser k-mesh the same estimate of r²SCAN's own stress is 16% off.", "r2SCAN": 4.77, "PBEsol": 3.72, "RPBE": 3.94, "HSE06": 5.24}, {"member": "shear on (1 1 1) along [1 1 -2]", "note": "HSE06's estimate is rough, since on its coarser k-mesh the same estimate of r²SCAN's own stress is 16% off.", "r2SCAN": 4.08, "PBEsol": 3.19, "RPBE": 3.39, "HSE06": 4.42}, {"member": "uniaxial strain normal to (1 0 0)", "note": "HSE06's estimate is rough, since on its coarser k-mesh the same estimate of r²SCAN's own stress is 6% off.", "r2SCAN": 13.8, "PBEsol": 12.8, "RPBE": 10.3, "HSE06": 14.0}, {"member": "uniaxial strain normal to (1 1 0)", "r2SCAN": 11.0, "PBEsol": 10.8, "RPBE": 8.2, "HSE06": 11.3}, {"member": "uniaxial strain normal to (1 1 1)", "r2SCAN": 9.64, "PBEsol": 9.55, "RPBE": 7.02, "HSE06": 9.69}, {"member": "biaxial tension in (1 0 0)", "r2SCAN": 7.25, "PBEsol": 5.72, "RPBE": 5.94, "HSE06": 7.89}, {"member": "biaxial tension in (1 1 0)", "note": "HSE06's estimate is rough, since on its coarser k-mesh the same estimate of r²SCAN's own stress is 5% off.", "r2SCAN": 9.12, "PBEsol": 8.4, "RPBE": 6.69, "HSE06": 9.43}, {"member": "biaxial tension in (1 1 1)", "r2SCAN": 9.37, "PBEsol": 9.15, "RPBE": 7.01, "HSE06": 9.58}, {"member": "hydrostatic tension", "r2SCAN": 8.02, "PBEsol": 7.81, "RPBE": 5.94, "HSE06": 8.1}], "agreement": {"margin": 0.2, "all methods": {"on_each_member's_sign": {"agree": 23, "disagree": 0}, "on_each_pair's_order": {"agree": 209, "disagree": 25, "too_close_to_tell": 19}}, "PBEsol against r2SCAN": {"on_each_member's_sign": {"agree": 23, "disagree": 0}, "on_each_pair's_order": {"agree": 227, "disagree": 8, "too_close_to_tell": 18}, "mean_difference": -1.22, "mean_absolute_difference_as_percent_of_the_mean_size": 13.1, "mean_absolute_difference_in_changes_between_members_as_percent_of_their_mean_size": 28.4}, "RPBE against r2SCAN": {"on_each_member's_sign": {"agree": 23, "disagree": 0}, "on_each_pair's_order": {"agree": 227, "disagree": 5, "too_close_to_tell": 21}, "mean_difference": -2.21, "mean_absolute_difference_as_percent_of_the_mean_size": 23.8, "mean_absolute_difference_in_changes_between_members_as_percent_of_their_mean_size": 31.5}, "HSE06 against r2SCAN": {"on_each_member's_sign": {"agree": 23, "disagree": 0}, "on_each_pair's_order": {"agree": 231, "disagree": 3, "too_close_to_tell": 19}, "mean_difference": 0.448, "mean_absolute_difference_as_percent_of_the_mean_size": 4.8, "mean_absolute_difference_in_changes_between_members_as_percent_of_their_mean_size": 10.1}}}, {"quantity": "the strain at the peak, in per cent", "methods_and_checks": [{"for": ["tension along [1 0 0]", "tension along [1 1 0]", "tension along [1 1 1]", "tension along [2 1 0]", "tension along [2 1 1]", "tension along [2 2 1]"], "about": "The ideal strength is the first peak of the true stress against the engineering strain, along a path that keeps the cell's periodicity and the symmetry that the load leaves. It is an upper bound for a crystal with no defects, and real ones usually fail far below it. Each functional followed its own path in VASP 6.6.1 (a patched build), but any value of HSE06's is an estimate from a single point. On the cases calculated so far, the main method missed its check against published measurements, most of them taken from abstracts or at second hand: the limit in tension should be at least the strength of the best whiskers, nanowires and sheets, and was 2.4 times that at the median of 31 axes. But it was over 10% below in 5, mostly fcc metals along [1 1 0], whose measurements are themselves doubtful. Over all, the order was right in 84% of the pairs whose measurements differ by over 30%."}, {"for": ["compression along [1 0 0]", "compression along [1 1 0]", "compression along [1 1 1]", "uniaxial strain normal to (1 0 0)", "uniaxial strain normal to (1 1 0)", "uniaxial strain normal to (1 1 1)", "biaxial tension in (1 0 0)", "biaxial tension in (1 1 0)", "biaxial tension in (1 1 1)", "hydrostatic tension"], "about": "The ideal strength is the first peak of the true stress against the engineering strain, along a path that keeps the cell's periodicity and the symmetry that the load leaves. It is an upper bound for a crystal with no defects, and real ones usually fail far below it. Each functional followed its own path in VASP 6.6.1 (a patched build), but any value of HSE06's is an estimate from a single point. Values of this sort haven't been checked against measurements."}, {"for": ["shear on (0 0 1) along [1 0 0]", "shear on (0 0 1) along [1 1 0]", "shear on (1 1 0) along [0 0 1]", "shear on (1 1 0) along [1 -1 0]", "shear on (1 1 1) along [-1 -1 2]", "shear on (1 1 1) along [1 -1 0]", "shear on (1 1 1) along [1 1 -2]"], "about": "The ideal strength is the first peak of the true stress against the engineering strain, along a path that keeps the cell's periodicity and the symmetry that the load leaves. It is an upper bound for a crystal with no defects, and real ones usually fail far below it. Each functional followed its own path in VASP 6.6.1 (a patched build), but any value of HSE06's is an estimate from a single point. On the cases calculated so far, the main method missed its check against published measurements, most of them taken from abstracts or at second hand: a crystal's lowest limit in shear differed from the stress at an indenter's first pop-in by 38% (1.9 GPa) at the median of 22 crystals, and was the higher in 12, and the order was right in 83% of the pairs whose measurements differ by over 30%."}], "members": [{"member": "tension along [1 0 0]", "note": "HSE06's estimate is rough, since on its coarser k-mesh the same estimate of r²SCAN's own stress is 12% off.", "r2SCAN": 27.5, "PBEsol": 25.0, "RPBE": 27.5}, {"member": "tension along [1 1 0]", "note": "HSE06's estimate is rough, since on its coarser k-mesh the same estimate of r²SCAN's own stress is 20% off.", "r2SCAN": 22.5, "PBEsol": 18.8, "RPBE": 22.5}, {"member": "tension along [1 1 1]", "r2SCAN": 16.0, "PBEsol": 17.5, "RPBE": 15.0}, {"member": "tension along [2 1 0]", "note": "HSE06's estimate is rough, since on its coarser k-mesh the same estimate of r²SCAN's own stress is 20% off.", "r2SCAN": 22.5, "PBEsol": 18.9, "RPBE": 25.0}, {"member": "tension along [2 1 1]", "r2SCAN": 19.1, "PBEsol": 20.0, "RPBE": 17.5}, {"member": "tension along [2 2 1]", "note": "HSE06's estimate is rough, since on its coarser k-mesh the same estimate of r²SCAN's own stress is 7% off.", "r2SCAN": 20.0, "PBEsol": 17.5, "RPBE": 17.5}, {"member": "compression along [1 0 0]", "r2SCAN": 18.0, "PBEsol": 14.0, "RPBE": 18.0}, {"member": "compression along [1 1 0]", "note": "HSE06's estimate is rough, since on its coarser k-mesh the same estimate of r²SCAN's own stress is 31% off.", "r2SCAN": 14.6, "PBEsol": 14.0, "RPBE": 15.0}, {"member": "compression along [1 1 1]", "note": "In r²SCAN the path becomes unstable at about 14.9% strain and 14.1 GPa, which is 91% of its highest stress, by a soft phonon at q = (0.5, 0.5, 0.5). Beyond that the crystal would leave this path. It may fail there, or turn into a less symmetric form that carries more, which wasn't followed.", "r2SCAN": 18.0, "PBEsol": 16.0, "RPBE": 17.0}, {"member": "shear on (0 0 1) along [1 0 0]", "note": "HSE06's estimate is rough, since on its coarser k-mesh the same estimate of r²SCAN's own stress is 25% off.", "r2SCAN": 24.5, "PBEsol": 22.6, "RPBE": 24.5}, {"member": "shear on (0 0 1) along [1 1 0]", "r2SCAN": 28.0, "PBEsol": 24.5, "RPBE": 28.0}, {"member": "shear on (1 1 0) along [0 0 1]", "note": "HSE06's estimate is rough, since on its coarser k-mesh the same estimate of r²SCAN's own stress is 11% off.", "r2SCAN": 29.5, "PBEsol": 26.8, "RPBE": 28.0}, {"member": "shear on (1 1 0) along [1 -1 0]", "note": "HSE06's estimate is rough, since on its coarser k-mesh the same estimate of r²SCAN's own stress is 7% off.", "r2SCAN": 28.0, "PBEsol": 24.5, "RPBE": 28.0}, {"member": "shear on (1 1 1) along [-1 -1 2]", "r2SCAN": 26.8, "PBEsol": 24.5, "RPBE": 26.2}, {"member": "shear on (1 1 1) along [1 -1 0]", "note": "HSE06's estimate is rough, since on its coarser k-mesh the same estimate of r²SCAN's own stress is 16% off.", "r2SCAN": 28.0, "PBEsol": 24.5, "RPBE": 28.0}, {"member": "shear on (1 1 1) along [1 1 -2]", "note": "HSE06's estimate is rough, since on its coarser k-mesh the same estimate of r²SCAN's own stress is 16% off.", "r2SCAN": 28.0, "PBEsol": 24.5, "RPBE": 28.0}, {"member": "uniaxial strain normal to (1 0 0)", "note": "HSE06's estimate is rough, since on its coarser k-mesh the same estimate of r²SCAN's own stress is 6% off.", "r2SCAN": 33.0, "PBEsol": 33.0, "RPBE": 33.0}, {"member": "uniaxial strain normal to (1 1 0)", "r2SCAN": 24.0, "PBEsol": 27.0, "RPBE": 24.0}, {"member": "uniaxial strain normal to (1 1 1)", "r2SCAN": 15.0, "PBEsol": 16.5, "RPBE": 15.0}, {"member": "biaxial tension in (1 0 0)", "r2SCAN": 16.0, "PBEsol": 12.0, "RPBE": 17.0}, {"member": "biaxial tension in (1 1 0)", "note": "HSE06's estimate is rough, since on its coarser k-mesh the same estimate of r²SCAN's own stress is 5% off.", "r2SCAN": 16.0, "PBEsol": 14.0, "RPBE": 16.0}, {"member": "biaxial tension in (1 1 1)", "r2SCAN": 20.0, "PBEsol": 20.0, "RPBE": 20.0}, {"member": "hydrostatic tension", "r2SCAN": 14.0, "PBEsol": 14.0, "RPBE": 14.0}], "agreement": {"margin": 2.0, "all methods": {"on_each_member's_sign": {"agree": 23, "disagree": 0}, "on_each_pair's_order": {"agree": 162, "disagree": 7, "too_close_to_tell": 84}}, "PBEsol against r2SCAN": {"on_each_member's_sign": {"agree": 23, "disagree": 0}, "on_each_pair's_order": {"agree": 168, "disagree": 6, "too_close_to_tell": 79}, "mean_difference": -1.69, "mean_absolute_difference_as_percent_of_the_mean_size": 10.4, "mean_absolute_difference_in_changes_between_members_as_percent_of_their_mean_size": 35.1}, "RPBE against r2SCAN": {"on_each_member's_sign": {"agree": 23, "disagree": 0}, "on_each_pair's_order": {"agree": 187, "disagree": 0, "too_close_to_tell": 66}, "mean_difference": -0.187, "mean_absolute_difference_as_percent_of_the_mean_size": 2.4, "mean_absolute_difference_in_changes_between_members_as_percent_of_their_mean_size": 14.0}}}]}